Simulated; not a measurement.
{"formula": "Ca2AlOsO6", "space_group": "P2_1/c", "property": "orbital make-up of the electronic states", "method": {"name": "r²SCAN, with Löwdin's projections of the states", "program": "our DFT code", "known_error": "In our tests on 61 crystals, our DFT code and VASP agreed within 0.05 eV on a centre and 1 point on a share nine times in ten, but another choice of orbitals often changes a share by 10 to 60% of itself, and typically moves a centre by 0.1 eV, or by 0.3 for an early metal's d and 0.7 for a metal's p."}, "notes": ["Our DFT code projects the states on free atoms' orbitals, made orthogonal by Löwdin's method, and our own script averages over energy, so counts and shares are approximate.", "A shell's centre is the mean energy of the middle 80% of its filled states, over all its element's atoms, and its marks are the means around their 10% and 90% points. Its count includes its share of the bonds, so a formally empty shell has one too.", "What a shell has below the lowest energy that is counted, as in the 2s bands of N, O and F, is left out, so its count can be short.", "Energies are from the valence-band top, and states are counted down to −12 eV. A shell may have gaps between its marks, so its centre is a mean and needn't be a level. Weight in a distant band can pull a mark far out, and the centre too.", "The shares of the highest filled and the lowest empty state are means over any states that are degenerate with them. Those within 0.3 eV can differ, since a flatter band nearby can outweigh that state.", "The rest of the states lies in shells that aren't named, such as most elements' outer s, or in no orbital, as between the atoms. Most metals' empty p shells aren't projected on, so their neighbours' counts and shares take in part of that weight.", "The empty d shell of Ca is projected on for the shares, and not for the counts.", "The d shell of Ca is wide enough to take in part of the neighbours' states, so its weight in the filled states can be too high.", "These states are calculated without spin–orbit coupling, which would split Os 5d.", "The remaining notes are on the crystal's structure and ground state.", "The magnetic orders were compared without spin–orbit coupling, which is strong on Os, and can change which is lowest.", "r²SCAN can choose the wrong magnetic order, or give one to a crystal that really has none."], "caution": "The crystal's structure or ground state is in some doubt; see the notes after the results.", "structure": {"cell": {"a": 5.316, "b": 5.381, "c": 9.225, "beta": 125.13}, "sites": [["Ca", "4e", 0.2414, 0.0407, 0.7494], ["Al", "2a", 0, 0, 0], ["Os", "2d", 0.5, 0, 0.5], ["O", "4e", 0.1675, 0.2137, 0.4623], ["O", "4e", 0.2493, 0.7067, 0.4621], ["O", "4e", 0.3183, 0.0156, 0.2457]], "relaxed_in": "r²SCAN", "starting_structure": "a guess, made by putting other elements into another crystal's structure, and relaxing or resizing it with learned potentials"}, "values": {"filled_shells": {"Al 3p": {"electrons_per_atom": 0.6, "centre_eV": -5.85, "lower_mark_eV": -7.3, "upper_mark_eV": -3.1}, "Os 5d": {"electrons_per_atom": 5.3, "centre_eV": -4.77, "lower_mark_eV": -7.3, "upper_mark_eV": -0.5}, "O 2p": {"electrons_per_atom": 5.1, "centre_eV": -3.99, "lower_mark_eV": -6.9, "upper_mark_eV": -1.9}}, "shares_within_0.3_eV_of_the_valence_band_top_percent": {"O 2p": 52, "Os 5d": 43, "Ca 3d": 2, "the rest": 2}, "shares_within_0.3_eV_of_the_conduction_band_bottom_percent": {"Os 5d": 67, "O 2p": 26, "Ca 3d": 3, "Al 3p": 1, "the rest": 3}, "shares_of_the_highest_filled_state_percent": {"O 2p": 55, "Os 5d": 42, "Ca 3d": 2, "the rest": 2}, "shares_of_the_lowest_empty_state_percent": {"Os 5d": 71, "O 2p": 22, "Ca 3d": 3, "the rest": 4}}, "ground_state": {"method": "r²SCAN", "program": "our DFT code", "energy_above_hull_meV_per_atom": 0, "magnetic_order": "antiferromagnetic"}, "notes_on_the_results": {"notes": ["The remaining notes are on the crystal's structure and ground state.", "Without a U, the gap in r²SCAN of a compound with moments on an open d shell can be several times too narrow."]}, "run_times": {"this_property": ["Our DFT code, r²SCAN single point with density of states, 2 runs (20 atoms, 144 k-points, 968-point k-mesh for the density of states, spin-polarised): 3.1 to 3.4 min each on 16 vCPUs (Intel Xeon).", "Of these, the runs added for the analysis of the shells (methods run: r²SCAN) used 54 vCPU-minutes.", "Of these, the runs added for the analysis of the band edges (methods run: r²SCAN) used 49 vCPU-minutes.", "A calculation may also rest on runs that weren't added for it."]}}